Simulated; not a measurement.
{"formula": "TlRhCl6", "space_group": "C2", "property": "Bader charges", "method": {"name": "r²SCAN+rVV10, with Bader's analysis of the density", "program": "our DFT code", "known_error": "In our tests on over 100 crystals, our DFT code's and VASP's mean charges of an element differed by 0.01 e in the median, and by about 0.3 e at most, in perchlorates, where our DFT code's match a calculation with all the electrons."}, "notes": ["A Bader charge is not an oxidation state: in a salt it's usually smaller, and in an alloy it also counts how the atoms share the space.", "Our own script averages the atoms' charges, and gives any maximum of the density on a bond between two like atoms of a non-metal or metalloid to those atoms.", "The values leave out spin–orbit coupling.", "The remaining notes are on the crystal's structure and ground state.", "In our tests on compounds of Rh, Ir, Pd, Pt or Au with oxygen or a halogen, the gap in r²SCAN+rVV10 was typically 30 to 50% narrower than HSE06's, which may itself be too wide."], "structure": {"cell": {"a": 6.378, "b": 10.988, "c": 6.069, "beta": 110.1}, "sites": [["Tl", "2a", 0, 0, 0], ["Rh", "2a", 0, 0.3334, 0], ["Cl", "4c", 0.2253, 0.1839, 0.2424], ["Cl", "4c", 0.2234, 0.3322, 0.7659], ["Cl", "4c", 0.2259, 0.4834, 0.2403]], "relaxed_in": "r²SCAN+rVV10", "starting_structure": "a guess, made by putting other elements into another crystal's structure, and relaxing or resizing it with learned potentials"}, "values": {"mean_charges_e": {"Tl": 1.33, "Rh": 1.04, "Cl": -0.4}, "mean_basin_volumes_Å3": {"Tl": 18.3, "Rh": 12.9, "Cl": 28.0}}, "ground_state": {"method": "r²SCAN+rVV10", "program": "our DFT code", "energy_above_hull_meV_per_atom": 0, "magnetic_order": "none"}, "run_times": {"this_property": ["Our DFT code, r²SCAN+rVV10 single point with Bader charges (8 atoms, 192 k-points): 44 s on 4 vCPUs (Intel Xeon)."]}}